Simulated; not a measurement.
{"series": "Adsorption of the compounds MMe3 on Si₀.₅Ge₀.₅(100), with OH on each dimer's Si and H on its Ge, on alternate sides of the row", "what_changes": "the central atom M", "about": "These values are gathered from the members' own records, and the series may have further members that aren't given here. A pair of members is compared in the methods that have both. The methods disagree on it if two put it in opposite orders, each by more than any stated margin, and it's otherwise too close to tell if one is within that margin. Signs are counted likewise. A percentage is null where the mean size is within the margin. Agreement between methods doesn't show that they're right.", "quantities": [{"quantity": "adsorption energy, in eV", "methods_and_checks": ["Plane-wave PAW DFT, with one adsorbate in a periodic slab's cell. A learned potential proposed the poses, r²SCAN+rVV10 relaxed the best, and the other functionals took its lowest structure, which they relaxed again on metals and left as it was elsewhere, so another form may be lower in them. Each value is for the lowest structure found in which the adsorbate stays whole, counted from the clean slab and the free adsorbate, and is negative for binding. A member that reacted in every start, or in effect in its lowest structure, is missing. Reactions weren't searched for and no barrier was calculated, so a member with no remark on a lower product may be only metastable too. Members can also differ in their cell, as each one's coverage shows, and unlike surfaces in their slab's thickness and in how fully they're ended."], "members": [{"member": "AlMe3", "note": "0.8 per nm²; Al bonded to the surface's O at 1.97 Å; counted from the monomer, though its vapour can be largely dimers; the search also met a lower product of a reaction, at -1.72 eV in r²SCAN+rVV10; its class is unchecked against measurements", "r²SCAN+rVV10": -1.42, "rev-vdW-DF2": -1.24, "RPBE-D3": -1.17, "HSE06-D3": -1.44, "ωB97M-V": -1.44}, {"member": "GaMe3", "note": "0.8 per nm²; Ga bonded to the surface's O at 2.17 Å; its class is unchecked against measurements", "r²SCAN+rVV10": -1.02, "rev-vdW-DF2": -0.85, "RPBE-D3": -0.8, "HSE06-D3": -1.04, "ωB97M-V": -1.04}, {"member": "InMe3", "note": "0.8 per nm²; In bonded to the surface's O at 2.37 Å; the search also met a lower product of a reaction, at -1.43 eV in r²SCAN+rVV10; its class is unchecked against measurements", "r²SCAN+rVV10": -1.08, "rev-vdW-DF2": -0.9, "RPBE-D3": -0.84, "HSE06-D3": -1.1, "ωB97M-V": -1.08}], "agreement": {"margin": 0.05, "all methods": {"on_each_member's_sign": {"agree": 3, "disagree": 0}, "on_each_pair's_order": {"agree": 2, "disagree": 0, "too_close_to_tell": 1}}, "rev-vdW-DF2 against r²SCAN+rVV10": {"on_each_member's_sign": {"agree": 3, "disagree": 0}, "on_each_pair's_order": {"agree": 2, "disagree": 0, "too_close_to_tell": 1}, "mean_difference": 0.177, "mean_absolute_difference_as_percent_of_the_mean_size": 15.1, "mean_absolute_difference_in_changes_between_members_as_percent_of_their_mean_size": 2.5}, "RPBE-D3 against r²SCAN+rVV10": {"on_each_member's_sign": {"agree": 3, "disagree": 0}, "on_each_pair's_order": {"agree": 2, "disagree": 0, "too_close_to_tell": 1}, "mean_difference": 0.237, "mean_absolute_difference_as_percent_of_the_mean_size": 20.2, "mean_absolute_difference_in_changes_between_members_as_percent_of_their_mean_size": 7.5}, "HSE06-D3 against r²SCAN+rVV10": {"on_each_member's_sign": {"agree": 3, "disagree": 0}, "on_each_pair's_order": {"agree": 3, "disagree": 0}, "mean_difference": -0.02, "mean_absolute_difference_as_percent_of_the_mean_size": 1.7, "mean_absolute_difference_in_changes_between_members_as_percent_of_their_mean_size": 0.0}, "ωB97M-V against r²SCAN+rVV10": {"on_each_member's_sign": {"agree": 3, "disagree": 0}, "on_each_pair's_order": {"agree": 2, "disagree": 0, "too_close_to_tell": 1}, "mean_difference": -0.0133, "mean_absolute_difference_as_percent_of_the_mean_size": 1.1, "mean_absolute_difference_in_changes_between_members_as_percent_of_their_mean_size": 5.0}}}]}